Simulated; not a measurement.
{"subject": "a clean grain boundary", "material": "MoP (WC type)", "boundary": "(30-32) twin boundary", "method": "Plane-wave PAW DFT in our DFT code, at 0 K, without vibrations or spin–orbit coupling. The cell is a periodic bicrystal of 60 atoms, with two equivalent boundaries about 13 Å apart. r²SCAN relaxed its atoms (to 0.01 eV/Å, from a shaken start in place of the program's test for saddles) and its third vector, with the other two held at r²SCAN's bulk lattice. The boundary's energy is the bicrystal's excess over the perfect crystal, on the same k-points in the plane. The work of separation is the energy to part one boundary into two faces in the same repeat, so it has no plastic work and no larger reconstruction. The faces are as the cut leaves them, and may keep part of the boundary. r²SCAN relaxed the faces on a coarser mesh, and their energy is on the bicrystal's. The values in PBEsol and RPBE are single points on r²SCAN's structures, scaled evenly to each method's own bulk volume. The bicrystal's mesh has 96 k-points, a Gaussian smearing of 0.15 eV is extrapolated to none, and the smooth cutoff's middle is 450 eV in r²SCAN, 450 eV in PBEsol and 450 eV in RPBE. The search for lower electronic states was on for these energies.", "search": "Potentials only proposed the structures. 2,136 trials, many with annealing, varied the grains' slide and the boundary's number of atoms, in repeats of up to 2 coincidence cells, at the crystal's own composition. Most ran on the learned potential NEP89, and the learned potential PET-MAD ranked the best. The first two searches, which were independent, ended on the same energy. r²SCAN relaxed 5 candidates, and this is the lowest that ended soundly, or the simplest within 0.003 J/m² plus 0.7% of it. The cut is the weakest that the potential found among 37 flat and wavy ones.", "lab_check": "Our energies of conducting compounds' boundaries have no lab check, as we found no usable measurement.", "our_tests": "These are of samples from all our crystals. Of 62 boundaries searched again, about three times as long and from other seeds, 4 fell by 3 to 5% in energy and no other by over 1%. In 30, grains 1.7 times as thick changed the energy by 1.3% on average (at most 6.5%), and the excess volume by 0.03 Å (10% of its mean). Relaxing 13 again, with no symmetry and the program's own tolerances and test for saddles, left 12 within 0.5%, while one grain of the other transformed. On six, VASP's r²SCAN was within 3% of our DFT code's in the work of separation, and in the energy within 4%, or 0.003 J/m² for a twin of 0.02.", "doubts": ["Its work of separation is an upper bound, as a larger repeat or a further search may find a weaker cut."], "geometry": {"relation": "The upper grain is the lower one turned by 180° about the boundary's normal.", "disorientation_deg": 60, "lower_grain's_directions": {"x": "[1-210]", "y": "[10-1-3]"}, "r²SCAN_lattice_constants_A": [3.235, 3.235, 3.181], "in_series": ["twins by 180° on planes through [1-210], at 120° (twice the plane's angle to (0001))", "twins by 180° about the boundary's normal"]}, "boundary_energy_J_m2": {"r²SCAN": 1.66, "PBEsol": 1.715, "RPBE": 1.475}, "work_of_separation_J_m2": {"r²SCAN": 2.74, "PBEsol": 3.07, "RPBE": 2.24}, "agreement": "The methods agree on the sign of the boundary's energy, and span 14% of r²SCAN's value. The methods agree on the sign of the work of separation, and span 30% of r²SCAN's value.", "r²SCAN_plain_faces": {"about": "r²SCAN relaxed the perfect crystal's slab, 14 Å thick or more and in its smallest repeat, at the flat cut on this plane that the potential found weakest. Where the grains' planes differ, it's the mean of their two slabs. The work to those faces is the work of that cleaving less the boundary's energy.", "work_of_cleaving_the_perfect_crystal_J_m2": 4.41, "work_of_separation_to_those_faces_J_m2": 2.75}, "r²SCAN_form": {"about": "A bond joins unlike atoms within 3.07 Å, so any between like atoms go uncounted. An atom is disturbed if its nearest shells, of twelve or more atoms, lie, as a root mean square, over a tenth of the shortest bond from their places in either grain. A hole's radius is the distance from its middle to the nearest nucleus. Counts are for one boundary.", "excess_volume_A3_per_A2": 0.5, "repeat_in_coincidence_cells": 1, "repeat's_area_A2": 35.8, "the_boundary's_plane_is": "no mirror or glide plane", "disturbed_atoms_per_nm2": 33.5, "net_bonds_missing_per_nm2": 11.2, "bonds_cut_in_separation_per_nm2": 11.2, "shortest_distances_A": {"bicrystal": {"Mo–Mo": 2.82, "Mo–P": 2.41, "P–P": 2.59}, "bulk": {"Mo–Mo": 3.18, "Mo–P": 2.45, "P–P": 3.18}}, "roomiest_hole's_radius_A": {"bicrystal": 2.44, "bulk": 2.03}}, "r²SCAN_sites": {"about": "The 12 most disturbed of the boundary's unlike sites, and then the bulk's.", "columns": ["element", "height_over_the_boundary_A", "in_each_repeat", "bonds", "shortest_bond_A", "mean_bond_A", "voronoi_volume_A3", "bader_charge_e", "moment_muB"], "rows": [["Mo", 0.72, 1, 5, 2.44, 2.45, 15.1, 0.77, 0.01], ["P", -0.6, 1, 5, 2.46, 2.5, 15.5, -0.65, 0.02], ["P", 0.57, 1, 5, 2.44, 2.49, 17.8, -0.73, 0.01], ["Mo", -0.68, 1, 5, 2.42, 2.46, 17.3, 0.73, 0.03], ["P", 1.37, 1, 5, 2.43, 2.46, 14.8, -0.69, 0.01], ["Mo", -1.55, 1, 5, 2.41, 2.44, 15.1, 0.74, 0.01], ["P", -1.33, 1, 6, 2.43, 2.48, 16.1, -0.91, 0.0], ["Mo", 1.55, 1, 6, 2.43, 2.46, 15.5, 0.84, 0.03], ["Mo", 2.27, 1, 5, 2.42, 2.43, 16.3, 0.74, 0.0], ["P", -2.28, 1, 5, 2.41, 2.45, 16.6, -0.74, 0.02], ["P", 2.22, 1, 6, 2.42, 2.45, 15.1, -0.91, 0.0], ["Mo", -2.33, 1, 6, 2.42, 2.47, 15.1, 0.84, 0.31], ["Mo", "bulk", null, 6, 2.45, 2.45, 14.4, 0.81, 0.0], ["P", "bulk", null, 6, 2.45, 2.45, 14.4, -0.81, 0.0]]}, "r²SCAN_other_forms": [{"repeat_in_coincidence_cells": 1, "boundary_energy_J_m2": 1.694, "excess_volume_A3_per_A2": 0.24}, {"repeat_in_coincidence_cells": 2, "boundary_energy_J_m2": 1.72, "excess_volume_A3_per_A2": 0.32}], "r²SCAN_structure": {"about": "The relaxed bicrystal, in Cartesian Å. One boundary lies at z = 12.58, and the other at about 0.", "cell": [[3.235, 0.0, 0.0], [0.0, 11.067, 0.0], [0.0, 0.0, 25.151]], "atoms": ["P 1.62 2.28 0.57", "Mo 0.00 0.46 0.72", "P 0.00 6.39 1.37", "Mo 1.62 4.59 1.55", "P 1.62 10.47 2.22", "Mo 0.00 8.68 2.27", "Mo 1.62 1.75 3.05", "P 0.00 3.59 3.07", "P 1.62 7.77 3.83", "Mo 0.00 5.89 3.83", "P 0.00 0.85 4.65", "Mo 1.62 10.08 4.65", "P 1.62 5.00 5.47", "Mo 0.00 3.16 5.49", "Mo 1.62 7.33 6.25", "P 0.00 9.17 6.26", "Mo 0.00 0.43 7.06", "P 1.62 2.27 7.12", "P 0.00 6.44 7.86", "Mo 1.62 4.59 7.89", "P 1.62 10.63 8.65", "Mo 0.00 8.75 8.66", "P 0.00 3.69 9.51", "Mo 1.62 1.85 9.56", "Mo 0.00 6.00 10.24", "P 1.62 7.86 10.29", "Mo 1.62 10.16 11.02", "P 0.00 0.89 11.24", "Mo 0.00 3.29 11.90", "P 1.62 5.14 11.97", "P 1.62 8.79 13.14", "Mo 0.00 10.60 13.29", "P 0.00 4.67 13.94", "Mo 1.62 6.48 14.12", "P 1.62 0.60 14.80", "Mo 0.00 2.39 14.85", "Mo 1.62 9.32 15.62", "P 0.00 7.47 15.64", "P 1.62 3.29 16.40", "Mo 0.00 5.17 16.41", "P 0.00 10.21 17.23", "Mo 1.62 0.99 17.23", "P 1.62 6.06 18.04", "Mo 0.00 7.90 18.06", "Mo 1.62 3.74 18.83", "P 0.00 1.90 18.83", "Mo 0.00 10.64 19.64", "P 1.62 8.80 19.69", "P 0.00 4.63 20.43", "Mo 1.62 6.48 20.47", "P 1.62 0.44 21.23", "Mo 0.00 2.32 21.23", "P 0.00 7.38 22.09", "Mo 1.62 9.21 22.14", "Mo 0.00 5.07 22.82", "P 1.62 3.20 22.87", "Mo 1.62 0.91 23.60", "P 0.00 10.17 23.82", "Mo 0.00 7.77 24.47", "P 1.62 5.93 24.55"]}, "notes_on_the_results": {"doubts": ["In r²SCAN the bicrystal is spin-polarised.", "In r²SCAN, PBEsol and RPBE the cleaved cell is spin-polarised."]}, "run_times": ["search for the boundary's low forms, on the learned potential NEP89 (in LAMMPS) and the learned potential PET-MAD, 2 runs: 635 to 821 s each on 16 vCPUs (AMD EPYC).", "r²SCAN relaxation of the bulk, in our DFT code (2 atoms): 25 s on 16 vCPUs (AMD EPYC).", "r²SCAN relaxation of one form of the boundary, with single points of it and of the perfect crystal, in our DFT code, 5 runs (60 to 124 atoms): 218 to 605 s each on 16 vCPUs (AMD EPYC, Intel Xeon).", "r²SCAN single points of the bicrystal and the perfect crystal, in our DFT code, 2 runs (30 to 60 atoms): 590 to 1,269 s each on 16 vCPUs (Intel Xeon).", "search for the weakest cut, on the learned potential PET-MAD (60 atoms): 84 s on 16 vCPUs (AMD EPYC).", "r²SCAN relaxation and single point of the cleaved cell, in our DFT code, 2 runs (36 to 60 atoms): 1,104 to 3,865 s each on 16 vCPUs (Intel Xeon).", "PBEsol relaxation of the bulk, in our DFT code (2 atoms): 21 s on 16 vCPUs (AMD EPYC).", "PBEsol single points of the bicrystal and the perfect crystal, in our DFT code (60 atoms): 189 s on 16 vCPUs (AMD EPYC).", "PBEsol single point of the cleaved cell, in our DFT code (60 atoms): 227 s on 16 vCPUs (AMD EPYC 9R45).", "RPBE relaxation of the bulk, in our DFT code (2 atoms): 25 s on 16 vCPUs (AMD EPYC).", "RPBE single points of the bicrystal and the perfect crystal, in our DFT code (60 atoms): 565 s on 16 vCPUs (Intel Xeon).", "RPBE single point of the cleaved cell, in our DFT code (60 atoms): 337 s on 16 vCPUs (Intel Xeon).", "r²SCAN single points of the bicrystal and the perfect crystal, in our DFT code (124 atoms): 1,373 s on 32 vCPUs (Intel Xeon).", "search for the perfect crystal's weakest flat cut, on the learned potential PET-MAD (36 atoms): 24 s on 8 vCPUs (AMD EPYC)."]}